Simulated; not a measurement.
{"formula": "Sc8PdAu2", "space_group": "C2/m", "property": "magnetic ground state among collinear orders", "method": {"name": "r²SCAN", "program": "dft", "known_error": "On metals with no moment on V to Ni or in an f shell in our tests, it told rightly whether a magnet has a net moment or is an antiferromagnet in 4 of 7, gave moments to 7 of 18 that have no magnetic order, and made weak magnets' moments several times too large. Its competing phases and elements may have used any of our builds. Put on one zero, their energies agreed within 0.13 meV per atom in nine of ten, but about one magnetic run in fifty ended in another state."}, "notes": ["The moments are spins alone, and a site's is that within a sphere whose radius is about 0.4 of its atom's shortest bond.", "A label such as Sc1 counts that element's sites, in the structure's order.", "The values with spin–orbit coupling rest on a further run, with no atom moved and the spins started along c. All the others leave it out."], "caution": "Some of these results are doubtful; see the notes after them.", "values": {"magnetic_order": "antiferromagnetic", "kind_of_order_is_decided_in_this_method": false, "net_moment_μB_per_formula_unit": 0.0, "site_moments_μB": {"Sc1": [0.24, -0.24], "Sc4": [0.13, -0.13], "Pd": [0.08, -0.08]}, "with_spin_orbit": {"sizes_of_spin_moments_μB": {"Sc": {"from": 0.01, "to": 0.24}}}, "without_it_on_the_same_k_points": {"sizes_of_spin_moments_μB": {"Sc": {"from": 0.01, "to": 0.24}}}, "list_of_orders": [{"order": "the ground state's order (spins opposed in none of the Sc1–Sc1 pairs at 4.79 Å, all at 5.47 Å and none at 5.61 Å)", "energy_meV_per_magnetic_atom": -1.7}, {"order": "parallel spins", "energy_meV_per_magnetic_atom": 0}, {"order": "spins opposed in none of the Sc1–Sc1 pairs at 4.79 Å, none at 5.47 Å and all at 5.61 Å", "energy_meV_per_magnetic_atom": 2.9}, {"order": "spins opposed in none of the Sc1–Sc1 pairs at 4.79 Å, all at 5.47 Å and all at 5.61 Å", "energy_meV_per_magnetic_atom": 4.6}]}, "structure": {"cell": {"a": 16.133, "b": 4.792, "c": 6.447, "beta": 108.37}, "sites": [["Sc", "4i", 0.093, 0, 0.4489], ["Sc", "4i", 0.1639, 0, 0.9621], ["Sc", "4i", 0.3026, 0, 0.7009], ["Sc", "4i", 0.474, 0, 0.2226], ["Pd", "2a", 0, 0, 0], ["Au", "4i", 0.3163, 0, 0.2941]], "relaxed_in": "r²SCAN", "starting_structure": "a guess, made by putting other elements into a known structure and scaling its cell"}, "ground_state": {"method": "r²SCAN", "program": "dft", "energy_above_hull_meV_per_atom": 36}, "notes_on_the_results": {"notes": ["By their coarse meshes of k-points, the list's energies can be several meV off.", "The magnetic order is undecided, since the lowest states are too close to rank with confidence. One of them has a net moment of 1.9 μB per formula unit, and the values are for another. Spins are parallel out to 4.79 Å, and opposed in all of the Sc1–Sc1 pairs at 5.45 Å and in none at 5.62 Å. DFT often gives a metal weak moments that the real one lacks, so this one's may not be real.", "This is the lowest state found from 13 collinear starts. The list's distances and energies, per magnetic atom, are from rougher runs with fewer k-points, on the structure relaxed from parallel spins. With the two compared states relaxed and with the full k-points, this state lies 2.2 meV per magnetic atom below parallel spins. The list leaves out further states, from +8.6 up. The atoms that count as magnetic here are half of the Sc."]}}